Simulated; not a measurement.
{"formula": "FrMgPO4·6H2O", "space_group": "F-43m", "property": "orbital make-up of the electronic states", "method": {"name": "r²SCAN, with Löwdin's projections of the states", "program": "our DFT code", "known_error": "In our tests on 61 crystals, our DFT code and VASP agreed within 0.05 eV on a centre and 1 point on a share nine times in ten, but another choice of orbitals often changes a share by 10 to 60% of itself, and typically moves a centre by 0.1 eV, or by 0.3 for an early metal's d and 0.7 for a metal's p."}, "notes": ["Our DFT code projects the states on free atoms' orbitals, made orthogonal by Löwdin's method, and our own script averages over energy, so counts and shares are approximate.", "A shell's centre is the mean energy of the middle 80% of its filled states, over all its element's atoms, and its marks are the means around their 10% and 90% points. Its count includes its share of the bonds, so a formally empty shell has one too.", "What a shell has below the lowest energy that is counted, as in the 2s bands of N, O and F, is left out, so its count can be short.", "Energies are from the valence-band top, and states are counted down to −12 eV. A shell may have gaps between its marks, so its centre is a mean and needn't be a level. Weight in a distant band can pull a mark far out, and the centre too.", "The shares of the highest filled and the lowest empty state are means over any states that are degenerate with them. Those within 0.3 eV can differ, since a flatter band nearby can outweigh that state.", "The values leave out spin–orbit coupling.", "The remaining notes are on the crystal's structure and ground state.", "Nearly all the compounds of Fr from which the hull is built are copies of like elements' compounds, so a missing competing phase is likelier than usual.", "The gap in r²SCAN is typically 20 to 30% too narrow, by our tests."], "caution": "Some of these results are doubtful; see the notes after them.", "structure": {"cell": {"a": 10.033}, "sites": [["Fr", "4a", 0, 0, 0], ["Mg", "4c", 0.25, 0.25, 0.25], ["H", "48h", 0.1923, 0.1923, 0.5114], ["P", "4b", 0.5, 0.5, 0.5], ["O", "16e", 0.589, 0.589, 0.589], ["O", "24g", 0.0441, 0.25, 0.25]], "relaxed_in": "r²SCAN", "starting_structure": "a guess, made by putting other elements into another crystal's structure, with its cell estimated from like compounds, by learned potentials and a fit to DFT's volumes"}, "values": {"filled_shells": {"H 1s": {"electrons_per_atom": 0.4, "centre_eV": -6.9, "lower_mark_eV": -7.9, "upper_mark_eV": -4.0}, "P 3p": {"electrons_per_atom": 1.1, "centre_eV": -4.26, "lower_mark_eV": -6.4, "upper_mark_eV": -2.6}, "O 2p": {"electrons_per_atom": 5.1, "centre_eV": -3.01, "lower_mark_eV": -7.3, "upper_mark_eV": -0.5}}, "shares_within_0.3_eV_of_the_valence_band_top_percent": {"O 2p": 98, "H 1s": 1, "the rest": 1}, "shares_within_0.3_eV_of_the_conduction_band_bottom_percent": {"H 1s": 17, "O 2p": 2, "the rest": 81}, "shares_of_the_highest_filled_state_percent": {"O 2p": 99, "the rest": 1}, "shares_of_the_lowest_empty_state_percent": {"H 1s": 16, "O 2p": 1, "the rest": 83}}, "ground_state": {"method": "r²SCAN", "program": "our DFT code", "energy_above_hull_meV_per_atom": 0, "magnetic_order": "none"}, "notes_on_the_results": {"notes": ["The rest of the states lies in shells that aren't named, such as most elements' outer s, or in no orbital, as between the atoms. At the conduction-band bottom it is so large that the named shells are a poor description. Most metals' empty p shells aren't projected on, so their neighbours' counts and shares take in part of that weight."]}, "run_times": {"this_property": ["Our DFT code, r²SCAN single point with density of states (25 atoms, 5×5×5 k-mesh, 10×10×10 k-mesh for the density of states): 23 s on 16 vCPUs (Intel Xeon)."]}}